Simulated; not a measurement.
{"series": "Adsorption of the radicals CH3, NH2, OH and F on hydroxylated monoclinic ZrO₂(-111), with 2.3 terminal OH, 2.3 bridging OH and 2.3 H₂O per nm²", "what_changes": "the element", "about": "These values are gathered from the members' own records, and the series may have further members that aren't given here. A pair of members is compared in the methods that have both. The methods disagree on it if two put it in opposite orders, each by more than any stated margin, and it's otherwise too close to tell if one is within that margin. Signs are counted likewise. A percentage is null where the mean size is within the margin. Agreement between methods doesn't show that they're right.", "quantities": [{"quantity": "adsorption energy, in eV", "methods_and_checks": ["Plane-wave PAW DFT, with one adsorbate in a periodic slab's cell. A learned potential proposed the poses, r²SCAN+rVV10 relaxed the best, and the other functionals took its lowest structure, which they relaxed again on metals and left as it was elsewhere, so another form may be lower in them. Each value is for the lowest structure found in which the adsorbate stays whole, counted from the clean slab and the free adsorbate, and is negative for binding. A member that reacted in every start, or in effect in its lowest structure, is missing. Reactions weren't searched for and no barrier was calculated, so a member with no remark on a lower product may be only metastable too. Members can also differ in their cell, as each one's coverage shows, and unlike surfaces in their slab's thickness and in how fully they're ended."], "members": [{"member": "NH2", "note": "0.8 per nm²; N bonded to the surface's Zr at 2.34 Å; its class is unchecked against measurements", "r²SCAN+rVV10": -1.08, "rev-vdW-DF2": -1.07, "RPBE-D3": -0.94, "HSE06-D3": -1.01, "ωB97M-V": -1.0}, {"member": "OH", "note": "0.8 per nm²; O bonded to the surface's Zr at 2.08 Å, hydrogen-bonded; its class is unchecked against measurements", "r²SCAN+rVV10": -1.37, "rev-vdW-DF2": -1.46, "RPBE-D3": -1.17, "HSE06-D3": -1.15, "ωB97M-V": -1.04}, {"member": "F", "note": "0.8 per nm²; F bonded to the surface's Zr at 2.01 Å, hydrogen-bonded; its class is unchecked against measurements", "r²SCAN+rVV10": -2.7, "rev-vdW-DF2": -2.83, "RPBE-D3": -2.52, "HSE06-D3": -2.38, "ωB97M-V": -2.3}], "agreement": {"margin": 0.05, "all methods": {"on_each_member's_sign": {"agree": 3, "disagree": 0}, "on_each_pair's_order": {"agree": 2, "disagree": 0, "too_close_to_tell": 1}}, "rev-vdW-DF2 against r²SCAN+rVV10": {"on_each_member's_sign": {"agree": 3, "disagree": 0}, "on_each_pair's_order": {"agree": 3, "disagree": 0}, "mean_difference": -0.07, "mean_absolute_difference_as_percent_of_the_mean_size": 4.5, "mean_absolute_difference_in_changes_between_members_as_percent_of_their_mean_size": 8.6}, "RPBE-D3 against r²SCAN+rVV10": {"on_each_member's_sign": {"agree": 3, "disagree": 0}, "on_each_pair's_order": {"agree": 3, "disagree": 0}, "mean_difference": 0.173, "mean_absolute_difference_as_percent_of_the_mean_size": 10.1, "mean_absolute_difference_in_changes_between_members_as_percent_of_their_mean_size": 3.7}, "HSE06-D3 against r²SCAN+rVV10": {"on_each_member's_sign": {"agree": 3, "disagree": 0}, "on_each_pair's_order": {"agree": 3, "disagree": 0}, "mean_difference": 0.203, "mean_absolute_difference_as_percent_of_the_mean_size": 11.8, "mean_absolute_difference_in_changes_between_members_as_percent_of_their_mean_size": 15.4}, "ωB97M-V against r²SCAN+rVV10": {"on_each_member's_sign": {"agree": 3, "disagree": 0}, "on_each_pair's_order": {"agree": 2, "disagree": 0, "too_close_to_tell": 1}, "mean_difference": 0.27, "mean_absolute_difference_as_percent_of_the_mean_size": 15.7, "mean_absolute_difference_in_changes_between_members_as_percent_of_their_mean_size": 19.8}}}]}